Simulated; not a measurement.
{"formula": "Ag3Mg2PtO6", "space_group": "C2/m", "property": "phonon spectrum", "method": {"name": "harmonic phonons by finite displacements in r²SCAN", "program": "The DFT code for the forces and phonopy 4.13 for the interpolation, with our own scripts for the force constants and sums", "known_error": "In our tests on crystals that r²SCAN makes metals without moments, the entropy at 298 K was typically 2% from the measured one and at worst 13% too low (13 crystals), the highest optical frequency at Γ, without any longitudinal shift, typically 4% and at worst 14% (14), and the zone's boundary wasn't tested."}, "notes": ["The force constants are from frozen waves at 6 distinct wavevectors, on a superlattice that is at least 10 Å across. The softest waves were calculated again with more k-points.", "The electrons are smeared by 0.15 eV, which weakens any anomaly that comes from the Fermi surface.", "The sums over the modes are given whether or not the crystal survives to each temperature, and leave out anharmonicity, thermal expansion and the electrons' part.", "The k-points can move a metal's low modes far: in our tests a denser mesh raised one by half in one metal, and made a large imaginary one real in another.", "An instability that the Fermi surface causes between the calculated wavevectors could be missed, as could a weak one to a uniform strain.", "The Debye temperature is that of a Debye spectrum with the same mean frequency, and can lie far from the usual one, which rests on the sound waves.", "The dispersion's lines are in the reciprocal axes of the conventional cell, and run from Γ up to the wave that doubles the primitive cell. A point with * is interpolated, which is least sure for the lowest branches, and can make a real mode imaginary.", "Wavevectors q are in the reciprocal axes of the conventional cell. After ≡ comes the shortest equivalent one.", "The values leave out spin–orbit coupling."], "caution": "Some of these results are doubtful; see the notes after them.", "values": {"has_imaginary_modes": false, "highest_frequency_cm-1": 650, "optical_frequencies_at_gamma_cm-1": [84, 85, 98, 100, 102, 111, 152, 165, 202, 221, 300, 302, 320, 337, 339, 379, 385, 393, 428, 439, 445, 471, 499, 500, 507, 512, 526, 575, 578, 613, 619, 621, 631], "frequencies_at_zone_boundary_cm-1": {"q = (0, 0, 1/2)": [33, 34, 70, 72, 85, 85, 104, 108, 154, 159, 163, 178, 221, 273, 295, 302, 347, 348, 382, 384, 396, 425, 434, 445, 459, 485, 493, 509, 513, 532, 573, 579, 600, 620, 623, 650], "q = (1, 0, 0) ≡ (0, 1, 0)": [65, 68, 72, 81, 82, 97, 103, 110, 131, 157, 159, 217, 226, 268, 279, 285, 313, 343, 374, 400, 400, 418, 433, 450, 467, 471, 495, 498, 526, 573, 582, 590, 601, 620, 623, 630], "q = (1/2, 1/2, 0)": [66, 68, 80, 82, 92, 98, 113, 122, 133, 153, 154, 208, 215, 259, 278, 280, 317, 354, 378, 394, 415, 425, 427, 457, 458, 465, 475, 517, 522, 566, 586, 588, 596, 619, 623, 634], "q = (1/2, 1/2, 1/2)": [68, 78, 84, 87, 91, 103, 122, 129, 144, 150, 162, 208, 208, 257, 264, 280, 319, 340, 382, 400, 402, 416, 426, 444, 455, 466, 489, 511, 527, 572, 581, 583, 600, 630, 632, 638], "q = (1, 0, 1/2) ≡ (0, 1, 1/2)": [76, 76, 78, 81, 104, 112, 119, 140, 152, 159, 164, 178, 205, 247, 258, 278, 323, 351, 384, 392, 415, 430, 430, 439, 458, 458, 459, 523, 525, 565, 583, 586, 595, 621, 636, 642]}, "dispersion_cm-1": {"(ζ, 0, 0)": {"ζ = 0": [0, 0, 0, 84, 85, 98, 100, 102, 111, 152, 165, 202, 221, 300, 302, 320, 337, 339, 379, 385, 393, 428, 439, 445, 471, 499, 500, 507, 512, 526, 575, 578, 613, 619, 621, 631], "ζ = 1/2*": [64, 70, 75, 83, 96, 100, 113, 128, 135, 137, 147, 214, 224, 257, 261, 296, 328, 346, 380, 397, 397, 430, 436, 453, 463, 464, 467, 502, 549, 557, 586, 588, 597, 620, 622, 634], "ζ = 1": [65, 68, 72, 81, 82, 97, 103, 110, 131, 157, 159, 217, 226, 268, 279, 285, 313, 343, 374, 400, 400, 418, 433, 450, 467, 471, 495, 498, 526, 573, 582, 590, 601, 620, 623, 630]}, "(0, ζ, 0)": {"ζ = 0": [0, 0, 0, 84, 85, 98, 100, 102, 111, 152, 165, 202, 221, 300, 302, 320, 337, 339, 379, 385, 393, 428, 439, 445, 471, 499, 500, 507, 512, 526, 575, 578, 613, 619, 621, 631], "ζ = 1/2*": [32, 46, 67, 80, 84, 101, 111, 112, 132, 133, 158, 215, 239, 260, 271, 306, 349, 353, 357, 391, 401, 420, 440, 461, 461, 476, 496, 498, 523, 555, 579, 582, 609, 618, 625, 629], "ζ = 1": [65, 68, 72, 81, 82, 97, 103, 110, 131, 157, 159, 217, 226, 268, 279, 285, 313, 343, 374, 400, 400, 418, 433, 450, 467, 471, 495, 498, 526, 573, 582, 590, 601, 620, 623, 630]}, "(0, 0, ζ)": {"ζ = 0": [0, 0, 0, 84, 85, 98, 100, 102, 111, 152, 165, 202, 221, 300, 302, 320, 337, 339, 379, 385, 393, 428, 439, 445, 471, 499, 500, 507, 512, 526, 575, 578, 613, 619, 621, 631], "ζ = 1/4*": [20, 20, 81, 85, 88, 90, 93, 103, 109, 158, 160, 197, 221, 298, 300, 301, 343, 344, 383, 387, 388, 433, 433, 444, 465, 489, 495, 511, 515, 528, 575, 577, 605, 620, 622, 642], "ζ = 1/2": [33, 34, 70, 72, 85, 85, 104, 108, 154, 159, 163, 178, 221, 273, 295, 302, 347, 348, 382, 384, 396, 425, 434, 445, 459, 485, 493, 509, 513, 532, 573, 579, 600, 620, 623, 650]}}, "density_of_states": {"bin_width_cm-1": 40, "percent_of_modes": [1, 8, 13, 8, 3, 4, 6, 3, 5, 7, 7, 10, 4, 4, 9, 8, 1]}, "mean_frequency_cm-1": 339, "mean_frequency_by_element_cm-1": {"Ag": 126, "Mg": 331, "Pt": 198, "O": 472}, "debye_temperature_of_the_mean_frequency_K": 651, "widest_gap_cm-1": 0, "zero_point_energy_meV_per_atom": 63.1, "vibrational_free_energy_meV_per_atom": {"50 K": 63, "100 K": 61, "200 K": 50, "298 K": 31, "600 K": -62, "1000 K": -241}, "vibrational_entropy_J_per_K_mol_atoms": {"50 K": 2.1, "100 K": 6.3, "200 K": 14.5, "298 K": 21.5, "600 K": 36.6, "1000 K": 48.8}, "isochoric_heat_capacity_J_per_K_mol_atoms": {"50 K": 4.1, "100 K": 8.5, "200 K": 15.5, "298 K": 19.4, "600 K": 23.3, "1000 K": 24.3}, "isochoric_specific_heat_at_298_K_J_per_g_K": 0.351, "mean_on_site_force_constant_N_per_m": {"Ag": 159, "Mg": 171, "Pt": 692, "O": 226}, "rms_displacement_along_one_axis_at_298_K_Å": {"Ag": 0.092, "Mg": 0.077, "Pt": 0.059, "O": 0.077}, "rms_displacement_along_one_axis_at_0_K_Å": {"Ag": 0.04, "Mg": 0.049, "Pt": 0.026, "O": 0.052}, "rms_displacement_by_axis_at_298_K_Å": {"Ag": {"a": 0.103, "b": 0.103, "c": 0.07}, "Mg": {"a": 0.075, "b": 0.074, "c": 0.082}, "Pt": {"a": 0.061, "b": 0.06, "c": 0.057}, "O": {"a": 0.081, "b": 0.08, "c": 0.072}}}, "structure": {"cell": {"a": 5.306, "b": 9.19, "c": 6.4, "beta": 106.11}, "sites": [["Ag", "2a", 0, 0, 0], ["Ag", "4g", 0, 0.3405, 0], ["Mg", "4h", 0, 0.1666, 0.5], ["Pt", "2d", 0, 0.5, 0.5], ["O", "4i", 0.1204, 0, 0.3328], ["O", "8j", 0.1055, 0.3377, 0.3329]], "relaxed_in": "r²SCAN", "starting_structure": "a guess, made by putting other elements into another crystal's structure, and relaxing or resizing it with learned potentials"}, "ground_state": {"method": "r²SCAN", "program": "dft", "energy_above_hull_meV_per_atom": 0, "magnetic_order": "none"}, "notes_on_the_results": {"notes": ["The zone's boundary is listed only where a wave doubles the cell. The softest mode there has 58% of its kinetic energy on Pt, 27% on O and 14% on Mg, and moves the atoms mostly along b.", "The spectrum has no gap wider than 6 cm⁻¹.", "It's calculated as a metal, without LO–TO splitting, so if the real crystal has a gap, the top of each band of modes may be too low.", "The remaining notes are on the crystal's structure and ground state.", "The ground state's Fermi level lies about 0.3 eV below a gap of about 2.1 eV, with 1 hole between them for every 12 atoms."]}, "run_times": {"this_property": ["r²SCAN single point, 110 runs: from 13 s (12 atoms, 384 k-points) to 89 s (24 atoms, 432 k-points) on 16 vCPUs (AMD EPYC), summing to 70 min.", "phonopy, phonon spectrum and thermal properties from given force constants (12 atoms): 2 s on 4 vCPUs (AMD EPYC).", "phonopy, phonon density of states from given force constants (12 atoms): 2 s on 4 vCPUs (AMD EPYC).", "phonopy, phonon dispersion from given force constants (12 atoms): 1 s on 4 vCPUs (AMD EPYC).", "Together these used 19 vCPU-hours."]}}